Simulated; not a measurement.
{"series": "The size of Ga on a site of In in crystals with a gap, at the charge 0", "what_changes": "the host", "about": "These values are gathered from the members' own records, and the series may have further members that aren't given here. A pair of members is compared in the methods that have both. The methods disagree on it if two put it in opposite orders, each by more than any stated margin, and it's otherwise too close to tell if one is within that margin. Signs are counted likewise. A percentage is null where the mean size is within the margin. Agreement between methods doesn't show that they're right.", "quantities": [{"quantity": "the relaxation volume, in Å³", "methods_and_checks": ["Plane-wave PAW DFT, from supercells' stresses, with each method on its own lattice. Against measurements, and as a share of their mean size, HSE06 missed the volumes of 12 dopants in Si, Ge, GaAs and diamond by 20% on average, the pressure shifts of 16 levels in Si, Ge, GaAs and InP by 19%, and the traceless dipoles of 6 defects in Si and diamond by 26%, with every clear sign right. Most of those levels' shifts are largely the band's own. No other host was checked, and so no oxide or nitride."], "members": [{"member": "bixbyite In2O3", "HSE06": -8.3, "DD-r²SCAN": -8.3, "r²SCAN": -8.5, "HSEsol": -8.1}, {"member": "crystalline InGaZnO4 with Ga and Zn ordered", "HSE06": -6.8, "DD-r²SCAN": -7.0, "r²SCAN": -7.2}], "agreement": {"margin": 0.7, "all methods": {"on_each_member's_sign": {"agree": 2, "disagree": 0}, "on_each_pair's_order": {"agree": 1, "disagree": 0}}, "DD-r²SCAN against HSE06": {"on_each_member's_sign": {"agree": 2, "disagree": 0}, "on_each_pair's_order": {"agree": 1, "disagree": 0}, "mean_difference": -0.1, "mean_absolute_difference_as_percent_of_the_mean_size": 1.3, "mean_absolute_difference_in_changes_between_members_as_percent_of_their_mean_size": 13.3}, "r²SCAN against HSE06": {"on_each_member's_sign": {"agree": 2, "disagree": 0}, "on_each_pair's_order": {"agree": 1, "disagree": 0}, "mean_difference": -0.3, "mean_absolute_difference_as_percent_of_the_mean_size": 4.0, "mean_absolute_difference_in_changes_between_members_as_percent_of_their_mean_size": 13.3}}}]}